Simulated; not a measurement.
{"material": "I4/mcm TiSb₂(101) on P3₁21 BaZnO₂(10-10)", "family": "metals on semiconductors and insulators", "design": {"substrate": "BaZnO2", "film": "TiSb2", "fit": 1}, "method": "One abrupt interface between two stoichiometric slabs in vacuum, at 0 K, with the film strained to the substrate. Each crystal was relaxed beforehand in r²SCAN+rVV10 in VASP. The learned potential PET-MAD ranked its faces and endings, and with D3 chose the arrangement, and but for a ferromagnet set the film's thinning and inner displacements and each slab's far face, which DFT holds as they are. r²SCAN+rVV10 in our DFT code (PAW, 480 eV, dipole correction) relaxed up to 6 Å on each side of the interface, and the same atoms of each slab alone, for up to three pairs of endings. The values are those of the pair with the highest work of separation less what its two cuts cost in the potential. Band edges are those of the unstrained bulk crystals in HSE06, plus any spin–orbit shift from r²SCAN in VASP, lined up by the atoms' potentials in each slab's middle, and followed to the interface along any field there.", "check_against_measurements": {"summary": "The barriers were compared with published measurements on 249 pairs, whatever face was measured and with a pair's two barriers related by its measured gap, and were 0.45 eV off for electrons and 0.53 for holes (root mean square), with the largest misses on wide gaps. Their differences between two substrates under one metal beat predicting none, though for electrons only narrowly without the gaps of over 5 eV, but those between two metals on one substrate didn't: they were 0.44 eV off against 0.38, though 70% of those measured at 0.2 eV or more had the right sign. The works were compared with those of 62 pairs, mostly from liquid drops on ceramics or glass and then raised by 28% (the median by which the solid metals' calculated surface energies exceed their liquids' measured surface tensions), and were 0.76 J/m² too high on average, most of all on nitrides, SiC and diamond, and their differences were worse than predicting none (1.04 against 0.54 J/m²). The dipole is unchecked. Where two metals' barriers were calculated to differ by 0.65 eV or more, the measured difference was typically a third of that, so a ranking of metals is the calculation's, and may not hold in real contacts. The 25 electron barriers that were calculated at 0.6 eV or less, with 1.5 eV or more for holes, were 0.5 eV too low on average. About a fifth of the library was added after this comparison: most of its magnets, ordered alloys and semimetals, every crystal of over 24 atoms, and those with Pr, Nd or a noble gas. Eleven electron barriers with those metals, seven of them Cr's, were then 0.77 eV off, or 0.43 without Cr on BN, which was 2.2 eV too low. Three more were stopped unfinished.", "properties": {"electron barrier": {"bar": "missed, with an error in a change of substrate of 0.63 eV, against a bar of 0.40 and 1.31 for predicting no change", "least_change_taken_as_resolved": "0.65 eV"}, "hole barrier": {"bar": "missed, with an error in a change of substrate of 0.80 eV, against a bar of 0.40 and 1.71 for predicting no change", "least_change_taken_as_resolved": "0.8 eV"}}, "failed": {"a barrier's change between two metals on one substrate": "an error of 0.44 eV, against a bar of 0.40 and 0.38 for predicting no change", "work of separation": "an error in a change of 1.04 J/m², against a bar of 0.45 and 0.54 for predicting no change"}}, "warnings": ["Nothing tests whether the two crystals would react, or whether this interface could be grown. Other faces, endings or oxygen contents can give very different values."], "caution": "Some of these results are doubtful; see the notes after them.", "substrate": {"formula": "BaZnO2", "space_group": "P3_121", "lattice_lengths_A": [5.863, 5.863, 6.701], "face": "(10-10)", "cells_in_the_ending": 1, "outer_planes_before_relaxing": "ZnO, ZnO at 0.8 Å, BaO at 1.3 Å, O at 2.3 Å", "hse06_gap_eV": 3.98, "spin_orbit_coupling_included": true, "bare_ionisation_energy_eV": 6.23, "bare_electron_affinity_eV": 2.25}, "film": {"formula": "TiSb2", "space_group": "I4/mcm", "lattice_lengths_A": [6.677, 6.677, 5.785], "face": "(101)", "cells_in_the_ending": 1, "outer_planes_before_relaxing": "Sb, Ti at 0.4 Å, Sb at 0.9 Å, Sb at 2.2 Å", "bare_work_function_eV": 4.33}, "fit": "4 cells of TiSb₂(101) on 3 of BaZnO₂(10-10), with [010] along [0001], in 117.9 Å² and 216 atoms; the film is strained by +0.4% and −0.5% in the plane and +0.4% along its normal", "values": {"electron_barrier_eV": 1.4, "hole_barrier_eV": 2.58, "work_of_separation_J_per_m2": 1.5, "shortest_distance_across_A": 1.77, "interface_dipole_eV": 0.68}, "standard_errors": {}, "definitions": {"electron_barrier_eV": "The substrate's conduction edge less the Fermi level.", "hole_barrier_eV": "The Fermi level less the substrate's valence edge.", "work_of_separation_J_per_m2": "The energy to part the interface into two relaxed slabs, with the film still strained.", "shortest_distance_across_A": "The shortest distance between an atom of the substrate and one of the film.", "interface_dipole_eV": "How far joining raises the film's levels against the substrate's, from where a common vacuum level puts them."}, "search": ["the learned potential PET-MAD, with D3's dispersion, relaxed 96 placings of 3 pairs of endings, and has a work of separation of 1.63 J/m² for this one", "BaZnO₂ ends, before relaxing and in one cell of its face, in ZnO, ZnO at 0.8 Å, BaO at 1.3 Å, O at 2.3 Å", "TiSb₂ ends, before relaxing and in one cell of its face, in Sb, Ti at 0.4 Å, Sb at 0.9 Å, Sb at 2.2 Å"], "other_endings": ["in the same DFT with BaZnO₂ ending in O, BaZn at 0.6 Å, O at 1.3 Å, BaO at 2.3 Å, which ranks 0.30 J/m² behind: electron barrier 1.14 eV, hole barrier 2.84 eV, dipole +1.81 eV and work of separation 1.23 J/m²", "in the same DFT with BaZnO₂ ending in BaO, O at 1.1 Å, BaZn at 1.8 Å, O at 2.4 Å, which ranks 0.79 J/m² behind: electron barrier 1.22 eV, hole barrier 2.76 eV, dipole +2.96 eV and work of separation 0.71 J/m²"], "bonding": "shortest distance across 1.77 Å (Ti–O, the film's atom first); contacts within 1.17 times their covalent radii and 0.7 Å of both atoms' shortest: Ti–O 2.5 per nm² at 1.77–1.83 Å, Sb–O 0.8 per nm² at 2.13 Å, Sb–Zn 5.9 per nm² at 2.52–3.05 Å, Ti–Ba 0.8 per nm² at 3.75 Å", "structure": {"cell_A": [[0.0, 6.701, 0.0], [-17.588, 0.0, 0.0], [0.0, 0.0, 46.08]], "symbols": "Ba O O Ba Zn O O Ba Zn O O Zn Ba O O Ba Zn O O Ba Zn O O Zn Ba O O Ba Zn O O Ba Zn O O Zn Ba O O Ba Zn O O Ba Zn O O Zn Ba O O Ba Zn O O Ba Zn O O Zn Ba O O Ba Zn O O Ba Zn O O Zn Ba O O Ba Zn O O Ba Zn O O Zn Ba O O Ba Zn O O Ba Zn O O Zn Ba O O Ba Zn O O Ba Zn O O Zn Ba O O Ba Zn O O Ba Zn O O Zn Ba O O Ba Zn O O Ba Zn O O Zn Ba O O Ba Zn O O Ba Zn O O Zn Sb Ti Sb Sb Ti Sb Sb Ti Sb Sb Ti Sb Sb Ti Sb Sb Ti Sb Sb Ti Sb Sb Ti Sb Sb Ti Sb Sb Ti Sb Sb Ti Sb Sb Ti Sb Sb Ti Sb Sb Ti Sb Sb Ti Sb Sb Ti Sb Sb Ti Sb Sb Ti Sb Sb Ti Sb Sb Ti Sb Sb Ti Sb Sb Ti Sb Sb Ti Sb Sb Ti Sb", "substrate_atoms": 144, "positions_from_the_learned_potential_A": [[-10.75, 6.28, 6.54], [-7.2, 0.01, 7.02], [-9.62, 4.28, 7.52], [-7.98, 2.22, 8.16], [-8.24, 5.58, 8.12], [-9.69, 0.32, 8.74], [-7.49, 4.76, 9.7], [-10.69, 4.46, 9.92], [-10.54, 1.11, 10.26], [-6.38, 1.98, 10.29], [-9.29, 2.49, 11.06], [-7.57, 3.36, 11.12], [-7.78, 0.01, 11.48], [-10.41, 6.44, 11.73], [-6.68, 4.19, 12.6], [-10.82, 2.23, 13.24], [-11.22, 5.58, 13.24], [-6.68, 0.28, 13.87], [-10.4, 4.75, 14.75], [-7.78, 4.47, 14.99], [-7.58, 1.12, 15.34], [-9.3, 1.96, 15.38], [-6.37, 2.51, 16.17], [-10.51, 3.35, 16.21], [-10.71, 0.0, 16.56], [-7.47, 6.42, 16.8], [-9.61, 4.19, 17.68], [-7.89, 2.23, 18.31], [-8.29, 5.58, 18.31], [-9.61, 0.28, 18.95], [-7.47, 4.75, 19.83], [-10.71, 4.47, 20.07], [-10.51, 1.12, 20.42], [-6.37, 1.96, 20.46], [-9.33, 2.5, 21.22], [-7.62, 3.32, 21.24], [-7.82, 6.65, 21.67], [-10.45, 6.47, 22.04], [-6.77, 4.16, 22.71], [-10.82, 2.18, 23.42], [-11.33, 5.71, 23.56], [-6.67, 6.7, 24.03], [-10.61, 5.29, 25.48], [-7.55, 4.32, 25.17], [-7.34, 0.99, 25.43], [-8.87, 2.08, 25.01], [-6.16, 2.36, 26.33], [-9.89, 1.54, 26.56], [-4.89, 6.28, 6.54], [-1.33, 0.01, 7.02], [-3.76, 4.28, 7.52], [-2.12, 2.22, 8.16], [-2.38, 5.58, 8.12], [-3.83, 0.32, 8.74], [-1.62, 4.76, 9.7], [-4.83, 4.46, 9.92], [-4.68, 1.11, 10.26], [-0.52, 1.98, 10.29], [-3.42, 2.49, 11.06], [-1.71, 3.36, 11.12], [-1.92, 0.01, 11.48], [-4.55, 6.44, 11.73], [-0.82, 4.19, 12.6], [-4.96, 2.23, 13.24], [-5.36, 5.58, 13.24], [-0.82, 0.28, 13.87], [-4.54, 4.75, 14.75], [-1.92, 4.47, 14.99], [-1.72, 1.12, 15.34], [-3.44, 1.96, 15.38], [-0.51, 2.51, 16.17], [-4.65, 3.35, 16.21], [-4.85, 0.0, 16.56], [-1.6, 6.42, 16.8], [-3.75, 4.19, 17.68], [-2.03, 2.23, 18.31], [-2.43, 5.58, 18.31], [-3.75, 0.28, 18.95], [-1.6, 4.75, 19.83], [-4.85, 4.47, 20.07], [-4.65, 1.12, 20.42], [-0.51, 1.96, 20.46], [-3.42, 2.49, 21.18], [-1.71, 3.37, 21.3], [-1.87, 0.03, 21.58], [-4.53, 6.36, 21.88], [-0.85, 4.36, 22.68], [-5.04, 2.04, 23.19], [-5.33, 5.4, 23.35], [-0.7, 0.4, 24.02], [-4.63, 4.19, 24.68], [-2.33, 5.2, 24.92], [-1.56, 1.59, 25.29], [-3.4, 1.26, 25.04], [-0.74, 3.24, 25.49], [-4.22, 2.73, 25.95], [-16.61, 6.28, 6.54], [-13.06, 0.01, 7.02], [-15.49, 4.28, 7.52], [-13.85, 2.22, 8.16], [-14.11, 5.58, 8.12], [-15.56, 0.32, 8.74], [-13.35, 4.76, 9.7], [-16.55, 4.46, 9.92], [-16.4, 1.11, 10.26], [-12.24, 1.98, 10.29], [-15.15, 2.49, 11.06], [-13.44, 3.36, 11.12], [-13.65, 0.01, 11.48], [-16.28, 6.44, 11.73], [-12.54, 4.19, 12.6], [-16.68, 2.23, 13.24], [-17.09, 5.58, 13.24], [-12.54, 0.28, 13.87], [-16.26, 4.75, 14.75], [-13.64, 4.47, 14.99], [-13.44, 1.12, 15.34], [-15.17, 1.96, 15.38], [-12.23, 2.51, 16.17], [-16.37, 3.35, 16.21], [-16.57, 0.0, 16.56], [-13.33, 6.42, 16.8], [-15.48, 4.19, 17.68], [-13.75, 2.23, 18.31], [-14.16, 5.58, 18.31], [-15.48, 0.28, 18.95], [-13.33, 4.75, 19.83], [-16.57, 4.47, 20.07], [-16.37, 1.12, 20.42], [-12.23, 1.96, 20.46], [-15.12, 2.52, 21.27], [-13.41, 3.38, 21.31], [-13.7, 0.03, 21.65], [-16.25, 6.44, 21.83], [-12.44, 4.19, 22.86], [-16.66, 2.37, 23.49], [-17.07, 5.67, 23.38], [-12.8, 0.25, 24.16], [-15.96, 4.7, 24.59], [-13.63, 4.52, 25.21], [-13.13, 0.98, 25.87], [-14.74, 2.23, 26.11], [-11.68, 2.25, 26.18], [-16.98, 4.36, 26.19], [-16.79, 1.14, 39.54], [-1.15, 5.71, 39.05], [-16.12, 4.49, 38.89], [-14.39, 6.58, 37.58], [-11.71, 5.59, 36.93], [-0.26, 6.67, 36.53], [-16.31, 4.6, 35.24], [-13.63, 5.63, 34.82], [-15.34, 1.25, 34.36], [-0.59, 6.64, 33.05], [-15.48, 5.59, 32.59], [-12.85, 6.63, 32.13], [-15.64, 1.2, 30.8], [-17.36, 5.64, 30.46], [-14.75, 4.53, 29.66], [-13.07, 6.65, 28.41], [-1.68, 5.65, 28.54], [-17.01, 6.67, 27.55], [-12.4, 4.49, 39.54], [-14.34, 2.36, 39.05], [-11.73, 1.14, 38.89], [-9.99, 3.22, 37.58], [-7.31, 2.24, 36.93], [-13.45, 3.32, 36.53], [-11.91, 1.25, 35.24], [-9.23, 2.28, 34.82], [-10.94, 4.6, 34.36], [-13.78, 3.29, 33.05], [-11.14, 2.27, 32.63], [-8.44, 3.28, 32.18], [-11.29, 4.57, 30.9], [-13.0, 2.22, 30.34], [-10.25, 1.31, 30.1], [-8.8, 3.4, 28.6], [-15.01, 2.07, 27.86], [-12.07, 3.34, 28.01], [-8.0, 1.14, 39.54], [-9.95, 5.71, 39.05], [-7.33, 4.49, 38.89], [-5.59, 6.58, 37.58], [-2.91, 5.59, 36.93], [-9.06, 6.67, 36.53], [-7.52, 4.6, 35.24], [-4.84, 5.63, 34.82], [-6.55, 1.25, 34.36], [-9.38, 6.64, 33.05], [-6.72, 5.6, 32.57], [-4.04, 6.66, 32.23], [-6.88, 1.23, 30.87], [-8.68, 5.66, 30.38], [-5.97, 4.63, 29.77], [-4.35, 6.7, 28.56], [-10.51, 5.48, 27.23], [-8.06, 6.64, 27.78], [-3.6, 4.49, 39.54], [-5.55, 2.36, 39.05], [-2.93, 1.14, 38.89], [-1.19, 3.22, 37.58], [-16.1, 2.24, 36.93], [-4.66, 3.32, 36.53], [-3.12, 1.25, 35.24], [-0.44, 2.28, 34.82], [-2.15, 4.6, 34.36], [-4.98, 3.29, 33.05], [-2.3, 2.27, 32.63], [-17.15, 3.27, 32.19], [-2.44, 4.62, 31.04], [-4.22, 2.29, 30.5], [-1.51, 1.28, 30.05], [-17.45, 3.35, 28.74], [-6.13, 2.18, 28.14], [-3.19, 3.35, 28.17]], "relaxed_positions_A": [[-10.75, 6.28, 6.54], [-7.2, 0.01, 7.02], [-9.62, 4.28, 7.52], [-7.98, 2.22, 8.16], [-8.24, 5.58, 8.12], [-9.69, 0.32, 8.74], [-7.49, 4.76, 9.7], [-10.69, 4.46, 9.92], [-10.54, 1.11, 10.26], [-6.38, 1.98, 10.29], [-9.29, 2.49, 11.06], [-7.57, 3.36, 11.12], [-7.78, 0.01, 11.48], [-10.41, 6.44, 11.73], [-6.68, 4.19, 12.6], [-10.82, 2.23, 13.24], [-11.22, 5.58, 13.24], [-6.68, 0.28, 13.87], [-10.4, 4.75, 14.75], [-7.78, 4.47, 14.99], [-7.58, 1.12, 15.34], [-9.3, 1.96, 15.38], [-6.37, 2.51, 16.17], [-10.51, 3.35, 16.21], [-10.71, 0.0, 16.56], [-7.47, 6.42, 16.8], [-9.61, 4.19, 17.68], [-7.89, 2.23, 18.31], [-8.29, 5.58, 18.31], [-9.61, 0.28, 18.95], [-7.47, 4.75, 19.83], [-10.71, 4.47, 20.07], [-10.51, 1.12, 20.42], [-6.37, 1.96, 20.46], [-9.34, 2.51, 21.22], [-7.62, 3.32, 21.24], [-7.81, 6.65, 21.67], [-10.45, 6.46, 22.02], [-6.77, 4.18, 22.68], [-10.84, 2.19, 23.42], [-11.31, 5.71, 23.56], [-6.66, 6.72, 24.02], [-10.55, 5.23, 25.43], [-7.57, 4.3, 25.12], [-7.32, 0.98, 25.46], [-8.87, 2.04, 25.01], [-6.16, 2.39, 26.35], [-9.92, 1.49, 26.55], [-4.89, 6.28, 6.54], [-1.33, 0.01, 7.02], [-3.76, 4.28, 7.52], [-2.12, 2.22, 8.16], [-2.38, 5.58, 8.12], [-3.83, 0.32, 8.74], [-1.62, 4.76, 9.7], [-4.83, 4.46, 9.92], [-4.68, 1.11, 10.26], [-0.52, 1.98, 10.29], [-3.42, 2.49, 11.06], [-1.71, 3.36, 11.12], [-1.92, 0.01, 11.48], [-4.55, 6.44, 11.73], [-0.82, 4.19, 12.6], [-4.96, 2.23, 13.24], [-5.36, 5.58, 13.24], [-0.82, 0.28, 13.87], [-4.54, 4.75, 14.75], [-1.92, 4.47, 14.99], [-1.72, 1.12, 15.34], [-3.44, 1.96, 15.38], [-0.51, 2.51, 16.17], [-4.65, 3.35, 16.21], [-4.85, 0.0, 16.56], [-1.6, 6.42, 16.8], [-3.75, 4.19, 17.68], [-2.03, 2.23, 18.31], [-2.43, 5.58, 18.31], [-3.75, 0.28, 18.95], [-1.6, 4.75, 19.83], [-4.85, 4.47, 20.07], [-4.65, 1.12, 20.42], [-0.51, 1.96, 20.46], [-3.42, 2.5, 21.16], [-1.72, 3.38, 21.3], [-1.87, 0.04, 21.58], [-4.52, 6.36, 21.87], [-0.85, 4.36, 22.68], [-5.05, 2.05, 23.17], [-5.32, 5.42, 23.35], [-0.71, 0.39, 23.98], [-4.63, 4.17, 24.66], [-2.33, 5.16, 24.87], [-1.57, 1.58, 25.27], [-3.39, 1.22, 24.98], [-0.71, 3.21, 25.48], [-4.23, 2.67, 25.93], [-16.61, 6.28, 6.54], [-13.06, 0.01, 7.02], [-15.49, 4.28, 7.52], [-13.85, 2.22, 8.16], [-14.11, 5.58, 8.12], [-15.56, 0.32, 8.74], [-13.35, 4.76, 9.7], [-16.55, 4.46, 9.92], [-16.4, 1.11, 10.26], [-12.24, 1.98, 10.29], [-15.15, 2.49, 11.06], [-13.44, 3.36, 11.12], [-13.65, 0.01, 11.48], [-16.28, 6.44, 11.73], [-12.54, 4.19, 12.6], [-16.68, 2.23, 13.24], [-17.09, 5.58, 13.24], [-12.54, 0.28, 13.87], [-16.26, 4.75, 14.75], [-13.64, 4.47, 14.99], [-13.44, 1.12, 15.34], [-15.17, 1.96, 15.38], [-12.23, 2.51, 16.17], [-16.37, 3.35, 16.21], [-16.57, 0.0, 16.56], [-13.33, 6.42, 16.8], [-15.48, 4.19, 17.68], [-13.75, 2.23, 18.31], [-14.16, 5.58, 18.31], [-15.48, 0.28, 18.95], [-13.33, 4.75, 19.83], [-16.57, 4.47, 20.07], [-16.37, 1.12, 20.42], [-12.23, 1.96, 20.46], [-15.12, 2.52, 21.26], [-13.41, 3.38, 21.32], [-13.69, 0.02, 21.65], [-16.23, 6.43, 21.81], [-12.45, 4.21, 22.85], [-16.67, 2.38, 23.47], [-17.06, 5.68, 23.38], [-12.76, 0.27, 24.18], [-15.93, 4.68, 24.56], [-13.61, 4.52, 25.21], [-13.11, 1.0, 25.9], [-14.7, 2.29, 26.21], [-11.69, 2.31, 26.23], [-16.96, 4.37, 26.16], [-16.83, 1.17, 39.57], [-1.19, 5.74, 39.08], [-16.16, 4.52, 38.92], [-14.42, 6.6, 37.62], [-11.74, 5.62, 36.97], [-0.3, 6.7, 36.56], [-16.34, 4.63, 35.27], [-13.67, 5.66, 34.85], [-15.38, 1.28, 34.39], [-0.62, 6.67, 33.08], [-15.5, 5.61, 32.62], [-12.85, 6.65, 32.17], [-15.66, 1.21, 30.83], [-17.36, 5.67, 30.48], [-14.73, 4.55, 29.74], [-13.04, 6.64, 28.42], [-1.71, 5.58, 28.55], [-17.06, 6.65, 27.52], [-12.43, 4.52, 39.57], [-14.38, 2.39, 39.08], [-11.76, 1.17, 38.92], [-10.02, 3.25, 37.62], [-7.34, 2.27, 36.97], [-13.49, 3.35, 36.56], [-11.95, 1.28, 35.27], [-9.27, 2.31, 34.85], [-10.98, 4.63, 34.39], [-13.81, 3.32, 33.08], [-11.15, 2.29, 32.67], [-8.45, 3.3, 32.24], [-11.24, 4.58, 30.95], [-13.01, 2.22, 30.36], [-10.28, 1.32, 30.13], [-8.8, 3.41, 28.64], [-15.09, 1.96, 27.9], [-12.0, 3.33, 28.08], [-8.03, 1.17, 39.57], [-9.98, 5.74, 39.08], [-7.37, 4.52, 38.92], [-5.63, 6.6, 37.62], [-2.95, 5.62, 36.97], [-9.09, 6.7, 36.56], [-7.55, 4.63, 35.27], [-4.87, 5.66, 34.85], [-6.58, 1.28, 34.39], [-9.41, 6.67, 33.08], [-6.73, 5.62, 32.63], [-4.08, 6.69, 32.26], [-6.91, 1.25, 30.9], [-8.64, 5.7, 30.42], [-5.98, 4.65, 29.78], [-4.33, 6.72, 28.62], [-10.44, 5.44, 27.19], [-8.04, 6.63, 27.79], [-3.64, 4.52, 39.57], [-5.59, 2.39, 39.08], [-2.97, 1.17, 38.92], [-1.23, 3.25, 37.62], [-16.14, 2.27, 36.97], [-4.69, 3.35, 36.56], [-3.15, 1.28, 35.27], [-0.47, 2.31, 34.85], [-2.19, 4.63, 34.39], [-5.02, 3.32, 33.08], [-2.33, 2.3, 32.66], [-17.17, 3.3, 32.22], [-2.48, 4.65, 31.06], [-4.24, 2.32, 30.54], [-1.56, 1.31, 30.04], [-17.49, 3.36, 28.77], [-6.14, 2.14, 28.17], [-3.15, 3.28, 28.13]], "largest_force_eV_per_A": 0.039}, "notes_on_the_results": {"known_limit": "The crystals have begun to react or mix, which the values include, where atoms have lost at least half of their shortest bonds to their own crystal and are bonded to the other: 2 O of BaZnO₂ (from Zn to Ti). Against measurements of liquid metals on crystals with a gap, this method's works of separation did worse than predicting no change. They are those of ideal, clean faces, and can be many times the measured ones, above all on diamond, SiC and nitrides. Where a line on other endings gives only their values, their warnings weren't printed. Such an ending may have a field, charge in its bands, next to no gap or rearranged atoms, as about half of those in a test of junctions did.", "warnings": ["The interface has rearranged, moving an atom of Zn in BaZnO₂ by 2.0 Å. The work includes that, and another search could end elsewhere."]}, "run_times": ["structure search with the learned potential PET-MAD and D3 (216 atoms): 883 s on 16 vCPUs (AMD EPYC).", "r²SCAN+rVV10 potentials and edges of a bulk crystal in our DFT code (12 atoms): 10 s on 16 vCPUs (Intel Xeon).", "HSE06 band edges of a bulk crystal in our DFT code (12 atoms): 13 s on 16 vCPUs (AMD EPYC).", "r²SCAN+rVV10 relaxation of a slab in our DFT code, 7 runs (72 to 216 atoms): 87 to 2,311 s each on 16 vCPUs (AMD EPYC, Intel Xeon).", "r²SCAN+rVV10 single point of a slab in our DFT code, 3 runs (216 atoms): 364 to 544 s each on 60 vCPUs (AMD EPYC).", "r²SCAN+rVV10 single point of a slab in our DFT code, 4 runs (72 to 144 atoms): 165 to 180 s each on 16 vCPUs (AMD EPYC)."]}